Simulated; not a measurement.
{"series": "Wet etching by HO₂⁻, as an oxidant, with 2 further water molecules: Si–SiH₃, with H or OH on the centre", "what_changes": "the number of OH groups on the centre", "about": "These values are gathered from the members' own records, and the series may have further members that aren't given here. A pair of members is compared in the methods that have both. The methods disagree on it if two put it in opposite orders, each by more than any stated margin, and it's otherwise too close to tell if one is within that margin. Signs are counted likewise. A percentage is null where the mean size is within the margin. Agreement between methods doesn't show that they're right.", "quantities": [{"quantity": "the free-energy barrier at 25 °C, in kJ/mol, as the largest rise from the separate reactants, their complex or an intermediate", "methods_and_checks": ["Each cluster is a free molecule, whose name gives the bond that breaks after a dash, or as atoms 1 and 2 of its SMILES, and one step's rate isn't a film's etch rate. The functionals' values are def2-TZVPD single points by PySCF 2.15.1, in SMD water unless another continuum is named, on B3LYP-D4's structures, which a learned potential proposed, and with B3LYP-D4's vibrations. Any CCSD(T) is Psi4 1.11's DLPNO, with MP2's correction to the basis limit and ωB97M-V's solvation. The separate reactants are the cluster alone, and the etchant with its waters, each at 1 mol/L but for water, which is pure. Every method's barrier is along the path whose top is the lowest found by ωB97M-V, though it may start from a minimum beside that path, and every method's highest free energy is on that same path, which needn't be the lowest by the other methods. These calculations missed their check against measurements. ωB97M-V's barriers are 13 kJ/mol (17%) off on average for molecules in water, and order 49 of 53 clearly different pairs rightly, but its differences are about as far off as the measured ones are large. Against films' etch rates it's 27 kJ/mol (30%) off for Si, Ge and their compounds, and 44 (54%) too low for metals' oxides. It orders only 24 of 35 clear pairs of films rightly, and wrongly makes nitride faster than silica in dilute HF, and Ge slower than Si in H₂O₂.", "In our oxidations by peroxides, ωB97M-V is on average 14 kJ/mol (about 12% of the barrier) above CCSD(T) at 100 highest saddles whose O–O is over 1.7 Å, by up to 49, but on average level with it at 292 shorter ones. So a barrier with a long O–O is probably too high, and its choice between two mechanisms with unlike O–O lengths is unreliable.", "The products' complex is the lowest oxidised form that was found, which may lie further steps beyond the last saddle."], "members": [{"member": "SiH₃–SiH₃", "note": "Oxidation in several steps.", "ωB97M-V": 57.2, "PBE0-D3(BJ)": 50.1, "r²SCAN-D4": 29.3, "LC-ωPBE-D3(BJ)": 85.2, "CCSD(T)": 48.9, "ωB97M-V in C-PCM": 46.9}, {"member": "Si(OH)₃–SiH₃", "note": "Oxidation in several steps.", "ωB97M-V": 29.9, "PBE0-D3(BJ)": 31.1, "r²SCAN-D4": 28.1, "LC-ωPBE-D3(BJ)": 52.3, "CCSD(T)": 23.3, "ωB97M-V in C-PCM": 28.4}], "agreement": {"margin": 4.0, "all methods": {"on_each_member's_sign": {"agree": 2, "disagree": 0}, "on_each_pair's_order": {"agree": 0, "disagree": 0, "too_close_to_tell": 1}}, "PBE0-D3(BJ) against ωB97M-V": {"on_each_member's_sign": {"agree": 2, "disagree": 0}, "on_each_pair's_order": {"agree": 1, "disagree": 0}, "mean_difference": -2.95, "mean_absolute_difference_as_percent_of_the_mean_size": 9.5, "mean_absolute_difference_in_changes_between_members_as_percent_of_their_mean_size": 30.4}, "r²SCAN-D4 against ωB97M-V": {"on_each_member's_sign": {"agree": 2, "disagree": 0}, "on_each_pair's_order": {"agree": 0, "disagree": 0, "too_close_to_tell": 1}, "mean_difference": -14.8, "mean_absolute_difference_as_percent_of_the_mean_size": 34.1, "mean_absolute_difference_in_changes_between_members_as_percent_of_their_mean_size": 95.6}, "LC-ωPBE-D3(BJ) against ωB97M-V": {"on_each_member's_sign": {"agree": 2, "disagree": 0}, "on_each_pair's_order": {"agree": 1, "disagree": 0}, "mean_difference": 25.2, "mean_absolute_difference_as_percent_of_the_mean_size": 57.9, "mean_absolute_difference_in_changes_between_members_as_percent_of_their_mean_size": 20.5}, "CCSD(T) against ωB97M-V": {"on_each_member's_sign": {"agree": 2, "disagree": 0}, "on_each_pair's_order": {"agree": 1, "disagree": 0}, "mean_difference": -7.45, "mean_absolute_difference_as_percent_of_the_mean_size": 17.1, "mean_absolute_difference_in_changes_between_members_as_percent_of_their_mean_size": 6.2}, "ωB97M-V in C-PCM against ωB97M-V": {"on_each_member's_sign": {"agree": 2, "disagree": 0}, "on_each_pair's_order": {"agree": 1, "disagree": 0}, "mean_difference": -5.9, "mean_absolute_difference_as_percent_of_the_mean_size": 13.5, "mean_absolute_difference_in_changes_between_members_as_percent_of_their_mean_size": 32.2}}}, {"quantity": "the path's highest free energy above the separate reactants at 25 °C, in kJ/mol", "methods_and_checks": ["Each cluster is a free molecule, whose name gives the bond that breaks after a dash, or as atoms 1 and 2 of its SMILES, and one step's rate isn't a film's etch rate. The functionals' values are def2-TZVPD single points by PySCF 2.15.1, in SMD water unless another continuum is named, on B3LYP-D4's structures, which a learned potential proposed, and with B3LYP-D4's vibrations. Any CCSD(T) is Psi4 1.11's DLPNO, with MP2's correction to the basis limit and ωB97M-V's solvation. The separate reactants are the cluster alone, and the etchant with its waters, each at 1 mol/L but for water, which is pure. Every method's barrier is along the path whose top is the lowest found by ωB97M-V, though it may start from a minimum beside that path, and every method's highest free energy is on that same path, which needn't be the lowest by the other methods. These calculations missed their check against measurements. ωB97M-V's barriers are 13 kJ/mol (17%) off on average for molecules in water, and order 49 of 53 clearly different pairs rightly, but its differences are about as far off as the measured ones are large. Against films' etch rates it's 27 kJ/mol (30%) off for Si, Ge and their compounds, and 44 (54%) too low for metals' oxides. It orders only 24 of 35 clear pairs of films rightly, and wrongly makes nitride faster than silica in dilute HF, and Ge slower than Si in H₂O₂.", "In our oxidations by peroxides, ωB97M-V is on average 14 kJ/mol (about 12% of the barrier) above CCSD(T) at 100 highest saddles whose O–O is over 1.7 Å, by up to 49, but on average level with it at 292 shorter ones. So a barrier with a long O–O is probably too high, and its choice between two mechanisms with unlike O–O lengths is unreliable.", "The products' complex is the lowest oxidised form that was found, which may lie further steps beyond the last saddle."], "members": [{"member": "SiH₃–SiH₃", "ωB97M-V": 57.2, "PBE0-D3(BJ)": 50.1, "r²SCAN-D4": 29.3, "LC-ωPBE-D3(BJ)": 85.2, "CCSD(T)": 48.9, "ωB97M-V in C-PCM": 46.9}, {"member": "Si(OH)₃–SiH₃", "ωB97M-V": 22.4, "PBE0-D3(BJ)": 18.6, "r²SCAN-D4": 11.5, "LC-ωPBE-D3(BJ)": 48.9, "CCSD(T)": 16.0, "ωB97M-V in C-PCM": 11.3}], "agreement": {"margin": 4.0, "all methods": {"on_each_member's_sign": {"agree": 2, "disagree": 0}, "on_each_pair's_order": {"agree": 1, "disagree": 0}}, "PBE0-D3(BJ) against ωB97M-V": {"on_each_member's_sign": {"agree": 2, "disagree": 0}, "on_each_pair's_order": {"agree": 1, "disagree": 0}, "mean_difference": -5.45, "mean_absolute_difference_as_percent_of_the_mean_size": 13.7, "mean_absolute_difference_in_changes_between_members_as_percent_of_their_mean_size": 9.5}, "r²SCAN-D4 against ωB97M-V": {"on_each_member's_sign": {"agree": 2, "disagree": 0}, "on_each_pair's_order": {"agree": 1, "disagree": 0}, "mean_difference": -19.4, "mean_absolute_difference_as_percent_of_the_mean_size": 48.7, "mean_absolute_difference_in_changes_between_members_as_percent_of_their_mean_size": 48.9}, "LC-ωPBE-D3(BJ) against ωB97M-V": {"on_each_member's_sign": {"agree": 2, "disagree": 0}, "on_each_pair's_order": {"agree": 1, "disagree": 0}, "mean_difference": 27.2, "mean_absolute_difference_as_percent_of_the_mean_size": 68.5, "mean_absolute_difference_in_changes_between_members_as_percent_of_their_mean_size": 4.3}, "CCSD(T) against ωB97M-V": {"on_each_member's_sign": {"agree": 2, "disagree": 0}, "on_each_pair's_order": {"agree": 1, "disagree": 0}, "mean_difference": -7.35, "mean_absolute_difference_as_percent_of_the_mean_size": 18.5, "mean_absolute_difference_in_changes_between_members_as_percent_of_their_mean_size": 5.5}, "ωB97M-V in C-PCM against ωB97M-V": {"on_each_member's_sign": {"agree": 2, "disagree": 0}, "on_each_pair's_order": {"agree": 1, "disagree": 0}, "mean_difference": -10.7, "mean_absolute_difference_as_percent_of_the_mean_size": 26.9, "mean_absolute_difference_in_changes_between_members_as_percent_of_their_mean_size": 2.3}}}]}